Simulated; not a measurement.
{"formula": "LaMgZn5", "space_group": "Pnma", "property": "relaxed structure and formation energy", "method": {"name": "r²SCAN", "program": "dft", "known_error": "On alloys and other crystals with few anions or none in our tests, it missed measured formation enthalpies by 0.05 eV per atom and volumes by 1.5% on average. Its competing phases and elements may have used any of our builds. Put on one zero, their energies agreed within 0.13 meV per atom in nine of ten, but about one magnetic run in fifty ended in another state."}, "notes": ["A learned potential took the relaxation's first steps, and DFT finished it. No distortion of lower symmetry was looked for, except any that an order of spins or orbitals brings, so the crystal may be unstable against one.", "The hull is built from a list of measured and predicted phases of these elements, in the same method. Most of those were relaxed by a learned potential and then loosely by DFT, which in a few left the potential's cell as it was.", "The states at the Fermi level are averaged over about 0.1 eV.", "A label such as Zn1 counts that element's sites, in the structure's order.", "The formation energy is relative to double hcp La, hcp Mg and hcp Zn.", "Our list of phases has no other structure of this formula, so none was compared."], "structure": {"cell": {"a": 8.863, "b": 5.212, "c": 11.001}, "sites": [["La", "4c", 0.2349, 0.25, 0.0584], ["Mg", "4c", 0.3603, 0.25, 0.3593], ["Zn", "4c", 0.0774, 0.25, 0.5219], ["Zn", "4c", 0.1972, 0.25, 0.7436], ["Zn", "4c", 0.4565, 0.25, 0.6081], ["Zn", "8d", 0.0685, 0.0092, 0.3138]], "relaxed_in": "r²SCAN", "before_relaxation": {"source": "a guess, made by putting other elements into another crystal's structure, and relaxing or resizing it with learned potentials", "space_group": "Pnma", "cell": {"a": 8.707, "b": 5.246, "c": 10.927}, "sites": [["La", "4c", 0.2363, 0.25, 0.0587], ["Mg", "4c", 0.3612, 0.25, 0.3599], ["Zn", "4c", 0.0813, 0.25, 0.5216], ["Zn", "4c", 0.1943, 0.25, 0.7455], ["Zn", "4c", 0.4511, 0.25, 0.6079], ["Zn", "8d", 0.0671, 0.0088, 0.3132]]}}, "values": {"formation_energy_eV_per_atom": -0.319, "energy_above_hull_meV_per_atom": 0, "cohesive_energy_eV_per_atom": 2.18, "band_gap_eV": 0.0, "states_at_fermi_level_per_eV_per_atom": 0.41, "unenhanced_sommerfeld_coefficient_mJ_per_K2_per_mol_of_atoms": 0.96, "density_g_per_cm3": 6.41, "volume_Å3_per_atom": 18.15, "magnetic_order": "none", "dimensions_of_bonding": 3, "is_polar": false, "nearest_neighbours_Å": {"Zn–Zn": 2.51, "Mg–Zn": 2.87, "La–Zn": 3.07}, "neighbours": {"La": "15 Zn at 3.07 to 3.51 Å and 4 Mg (1 at 3.44, 1 at 3.49 and 2 at 3.51 Å)", "Mg": "10 Zn at 2.87 to 3.09 Å and 4 La (1 at 3.44, 1 at 3.49 and 2 at 3.51 Å)", "Zn1": "7 Zn (5 at 2.60 to 2.66 and 2 at 2.98 Å), 1 Mg at 3.08 Å and 3 La (2 at 3.12 and 1 at 3.16 Å)", "Zn2": "7 Zn at 2.60 to 2.79 Å, 2 Mg at 2.94 Å and 3 La (2 at 3.36 and 1 at 3.48 Å) [distorted icosahedron]", "Zn3": "4 Zn (2 at 2.64, 1 at 2.69 and 1 at 2.74 Å), 3 Mg (1 at 2.87 and 2 at 3.09 Å) and 3 La (1 at 3.07 and 2 at 3.16 Å)", "Zn4": "7 Zn at 2.51 to 2.79 Å, 2 Mg at 2.92 and 2.93 Å and 3 La (1 at 3.41, 1 at 3.48 and 1 at 3.51 Å) [icosahedron]"}, "lowest_mixture_of_other_formulas": [{"formula": "LaMgZn4", "space_group": "P6/mmm", "share_of_atoms": 0.643, "formation_energy_eV_per_atom": -0.329, "structure_is_by_analogy": true}, {"formula": "La2MgZn16", "space_group": "R3m", "share_of_atoms": 0.291, "formation_energy_eV_per_atom": -0.296, "structure_is_by_analogy": true}, {"formula": "LaMg4Zn8", "space_group": "I4/mmm", "share_of_atoms": 0.066, "formation_energy_eV_per_atom": -0.233, "structure_is_by_analogy": true}], "energy_above_that_mixture_meV_per_atom": -6}, "notes_on_the_results": {"notes": ["The relaxed crystal is itself among the listed phases, one built by analogy with a form of CaMgZn₅.", "No lower state came from starting with parallel or opposed spins."]}, "run_times": {"relaxation_and_ground_state": ["The learned potential PET-MAD, first guess at the structure, which DFT may not use (28 atoms): 10 s on 4 vCPUs (Intel Xeon).", "r²SCAN single point, 2 runs (28 atoms): 30 s (60 k-points, light settings) and 91 s (24 k-points, spin-polarised) on 4 vCPUs (Intel Xeon).", "r²SCAN single point, 10 runs: from 12 s (28 atoms, 72 k-points, light settings) to 58 s (28 atoms, 60 k-points, spin-polarised, light settings) on 16 vCPUs (Intel Xeon), summing to 5.0 min.", "r²SCAN relaxation (28 atoms, 90 k-points, 5 steps): 35 s on 16 vCPUs (Intel Xeon).", "r²SCAN single point with band energies (28 atoms, 96 k-points, bands at 114 k-points): 32 s on 16 vCPUs (Intel Xeon).", "Together these used 1.8 vCPU-hours."]}}